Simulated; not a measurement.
{"material": "amorphous Si₄₄Y₃₄Mg₁₂La₁₀ oxide", "family": "silicate, aluminate and oxynitride glasses", "design": {"Al": 0, "Mg": 12, "Sr": 0, "La": 10, "Y": 34, "Sc": 0, "Ta": 0, "Ti": 0, "nitrogen": 0}, "nominal_atomic_percent": {"Si": 16.54, "Y": 12.78, "Mg": 4.51, "La": 3.76, "O": 62.41}, "method": "One small cell of this glass, which a learned potential quenched from the melt. r²SCAN in the DFT code relaxed the atoms without spin, in a cell whose volume the potential had set, and HSE06 was run on the result. A gap lies between a cell's highest filled and lowest empty levels at Γ, so tail and defect states count. The formation energy is from the elements' crystals and O₂ and N₂ molecules, with no correction. The quench is many orders of magnitude faster than any real melt's, and the glass has no hydrogen or pores, so a deposited film may be denser or lighter. This composition may crystallise or unmix when it is really melted.", "check_against_measurements": "None of these values has been checked against measurements.", "atoms_in_the_cell": {"La": 3, "Mg": 4, "O": 48, "Si": 13, "Y": 9}, "shows_crystalline_order": false, "formation_energy_ev_per_atom": -3.286, "r2scan_gap_ev": 4.677, "hse06_gap_ev": 5.788, "relaxation": {"converged": true, "steps": 5, "energy_change_ev": -0.081, "largest_force_left_ev_per_angstrom": 0.047}, "structure_from_the_learned_potential": {"cubic_cell_side_angstrom": 10.133, "positions_angstrom": {"La": [[0.555, 7.793, 6.286], [4.495, 8.769, 7.337], [2.395, 3.781, 4.573]], "Mg": [[5.631, 0.115, 0.149], [3.861, 0.846, 5.099], [3.513, 3.249, 1.053], [5.834, 6.227, 9.166]], "O": [[6.338, 7.575, 3.389], [2.026, 1.362, 4.703], [2.974, 4.639, 2.393], [7.941, 0.222, 6.458], [3.341, 3.131, 9.22], [7.331, 9.932, 3.776], [5.929, 1.961, 9.771], [7.888, 3.653, 0.647], [3.927, 0.941, 7.101], [8.561, 9.342, 1.008], [8.166, 6.389, 9.634], [4.291, 6.181, 4.685], [0.483, 3.381, 3.06], [0.964, 2.937, 8.251], [8.662, 4.711, 5.074], [9.823, 10.073, 4.612], [6.382, 4.628, 3.595], [5.024, 9.449, 4.829], [2.227, 1.861, 1.542], [3.076, 3.88, 6.836], [3.031, 7.606, 2.85], [4.678, 2.546, 4.429], [5.305, 3.896, 1.323], [0.66, 3.987, 0.661], [9.683, 1.629, 1.326], [1.799, 5.417, 8.669], [7.448, 2.552, 4.733], [9.984, 2.437, 5.547], [5.815, 6.89, 0.826], [8.211, 3.201, 7.361], [6.752, 6.913, 7.45], [6.097, 4.349, 8.969], [6.518, 9.618, 8.586], [8.86, 8.492, 8.056], [3.769, 9.836, 9.637], [2.16, 7.181, 0.464], [1.595, 6.203, 4.446], [2.765, 8.28, 5.521], [5.902, 4.199, 6.07], [9.183, 6.011, 2.337], [8.88, 0.755, 9.036], [1.96, 8.091, 8.112], [9.363, 6.034, 7.426], [5.18, 9.702, 2.092], [8.392, 8.003, 5.286], [4.068, 6.776, 8.636], [0.892, 0.219, 6.834], [0.944, 9.956, 0.115]], "Si": [[8.251, 6.96, 8.129], [5.882, 9.18, 3.482], [2.503, 6.88, 9.035], [8.007, 9.913, 8.049], [2.265, 3.9, 8.241], [6.343, 3.442, 0.176], [0.808, 2.651, 1.617], [8.3, 9.6, 5.023], [0.638, 1.008, 5.452], [9.54, 0.291, 0.37], [2.994, 7.125, 4.424], [8.578, 3.25, 5.813], [6.015, 3.413, 4.661]], "Y": [[7.791, 7.428, 1.47], [9.296, 4.19, 8.977], [2.818, 9.294, 1.312], [2.091, 0.835, 8.554], [5.085, 2.857, 7.676], [6.93, 6.219, 5.267], [8.486, 4.017, 2.798], [4.851, 5.884, 2.422], [1.226, 5.88, 2.04]]}}, "structure_relaxed_by_dft": {"cubic_cell_side_angstrom": 10.133, "positions_angstrom": {"La": [[0.576, 7.793, 6.303], [4.51, 8.763, 7.324], [2.405, 3.792, 4.583]], "Mg": [[5.636, 0.125, 0.155], [3.863, 0.848, 5.112], [3.508, 3.245, 1.053], [5.854, 6.216, 9.168]], "O": [[6.335, 7.571, 3.379], [2.027, 1.341, 4.69], [2.968, 4.637, 2.389], [7.92, 0.177, 6.469], [3.309, 3.141, 9.222], [7.327, 9.927, 3.782], [5.897, 1.968, 9.77], [7.856, 3.647, 0.648], [3.926, 0.931, 7.111], [8.562, 9.363, 1.008], [8.147, 6.369, 9.619], [4.281, 6.162, 4.675], [0.506, 3.396, 3.044], [0.953, 2.978, 8.215], [8.675, 4.695, 5.058], [9.824, 10.058, 4.621], [6.386, 4.611, 3.588], [5.02, 9.445, 4.828], [2.224, 1.856, 1.519], [3.087, 3.922, 6.849], [3.026, 7.611, 2.861], [4.668, 2.556, 4.45], [5.285, 3.906, 1.31], [0.673, 3.996, 0.649], [9.686, 1.659, 1.305], [1.804, 5.45, 8.655], [7.431, 2.543, 4.747], [9.983, 2.429, 5.539], [5.828, 6.889, 0.824], [8.214, 3.21, 7.352], [6.762, 6.924, 7.441], [6.089, 4.343, 8.97], [6.524, 9.598, 8.618], [8.868, 8.481, 8.075], [3.771, 9.845, 9.672], [2.166, 7.184, 0.461], [1.594, 6.184, 4.45], [2.762, 8.256, 5.525], [5.917, 4.214, 6.074], [9.157, 5.98, 2.332], [8.885, 0.755, 9.029], [2.001, 8.12, 8.117], [9.37, 6.028, 7.421], [5.183, 9.7, 2.1], [8.402, 7.981, 5.277], [4.088, 6.786, 8.656], [0.907, 0.228, 6.835], [0.947, 9.965, 0.121]], "Si": [[8.263, 6.957, 8.124], [5.88, 9.171, 3.488], [2.524, 6.901, 9.034], [8.007, 9.894, 8.063], [2.258, 3.928, 8.238], [6.32, 3.438, 0.169], [0.822, 2.664, 1.605], [8.297, 9.576, 5.025], [0.64, 1.002, 5.447], [9.541, 0.306, 0.363], [2.989, 7.108, 4.424], [8.577, 3.243, 5.808], [6.007, 3.42, 4.675]], "Y": [[7.792, 7.432, 1.468], [9.267, 4.184, 8.985], [2.807, 9.303, 1.311], [2.088, 0.866, 8.554], [5.057, 2.887, 7.685], [6.946, 6.2, 5.265], [8.5, 3.992, 2.789], [4.85, 5.884, 2.413], [1.228, 5.873, 2.047]]}}, "run_times": ["a learned potential's quench at 7 K/ps in LAMMPS, 4 melts to a run, 4 runs (399 atoms): 2,665 to 2,715 s each on 4 vCPUs (Intel Xeon).", "a learned potential's quench of 6 small cells in LAMMPS (82 atoms): 289 s on 4 vCPUs (AMD EPYC).", "r²SCAN relaxation, 6 runs (77 to 83 atoms): 35 to 70 s each on 16 vCPUs (Intel Xeon).", "r²SCAN single point, 6 runs (77 to 83 atoms): 8 to 15 s each on 16 vCPUs (AMD EPYC, Intel Xeon).", "HSE06 single point, 6 runs (77 to 83 atoms): 12 to 53 s each on 16 vCPUs (AMD EPYC, Intel Xeon)."]}